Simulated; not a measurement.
{"formula": "NiGaCm3S7", "space_group": "P6_3", "property": "magnetic ground state among collinear orders", "method": {"name": "r²SCAN", "program": "dft", "known_error": "On compounds of Ce, Yb and the actinides in our tests, it told rightly whether a magnet has a net moment or is an antiferromagnet in 29 of 41, and gave moments to 30 of 43 that have no magnetic order."}, "notes": ["The moments are spins alone, and a site's is that within a sphere whose radius is about 0.4 of its atom's shortest bond.", "The values with spin–orbit coupling rest on a further run, with no atom moved and the spins started along c. All the others leave it out.", "Nearly all the compounds of Cm from which the hull is built are copies of like elements' compounds, so a missing competing phase is likelier than usual."], "caution": "Some of these results are doubtful; see the notes after them.", "values": {"magnetic_order": "antiferromagnetic", "kind_of_order_is_decided_in_this_method": true, "net_moment_μB_per_formula_unit": 0.0, "site_moments_μB": {"Ni": [1.37, -1.37], "Cm": [6.71, -6.71]}, "with_spin_orbit": {"sizes_of_spin_moments_μB": {"Ni": 1.37, "Cm": 6.54}}, "without_it_on_the_same_k_points": {"sizes_of_spin_moments_μB": {"Ni": 1.37, "Cm": 6.71}}, "list_of_orders": [{"order": "the ground state's order (spins opposed in all of the Ni–Ni pairs at 3.10 Å, all of the Cm–Ni pairs at 3.37 Å, 2/3 of the Cm–Cm pairs at 4.29 Å, none of the Cm–Ni pairs at 5.25 Å, none of the Cm–Cm pairs at 5.53 Å and 1/3 at 5.66 Å)", "energy_meV_per_magnetic_atom": -26}, {"order": "spins opposed in all of the Ni–Ni pairs at 3.10 Å, all of the Cm–Ni pairs at 3.37 Å, none of the Cm–Cm pairs at 4.29 Å, none of the Cm–Ni pairs at 5.25 Å, none of the Cm–Cm pairs at 5.53 Å and all at 5.66 Å", "energy_meV_per_magnetic_atom": -24}, {"order": "spins opposed in half of the Ni–Ni pairs at 3.10 Å, all of the Cm–Ni pairs at 3.37 Å, 2/3 of the Cm–Cm pairs at 4.29 Å, half of the Cm–Ni pairs at 5.25 Å, none of the Cm–Cm pairs at 5.53 Å and half at 5.66 Å", "energy_meV_per_magnetic_atom": -23}, {"order": "Cm opposed to Ni (spins opposed in none of the Ni–Ni pairs at 3.10 Å, all of the Cm–Ni pairs at 3.37 Å, none of the Cm–Cm pairs at 4.29 Å, all of the Cm–Ni pairs at 5.25 Å, none of the Cm–Cm pairs at 5.53 Å and none at 5.66 Å)", "energy_meV_per_magnetic_atom": -21}, {"order": "parallel spins", "energy_meV_per_magnetic_atom": 0}]}, "structure": {"cell": {"a": 9.745, "c": 6.186}, "sites": [["Ni", "2a", 0, 0, 0], ["Ga", "2b", "1/3", "2/3", 0.0949], ["Cm", "6c", 0.1576, 0.7814, 0.6708], ["S", "2b", "1/3", "2/3", 0.4575], ["S", "6c", 0.0892, 0.5233, 0.9448], ["S", "6c", 0.099, 0.8706, 0.2601]], "relaxed_in": "r²SCAN", "starting_structure": "a guess, made by putting other elements into another crystal's structure, with its cell estimated from like compounds, by learned potentials and a fit to DFT's volumes"}, "ground_state": {"method": "r²SCAN", "program": "dft", "energy_above_hull_meV_per_atom": 0}, "notes_on_the_results": {"notes": ["By their coarse meshes of k-points, the list's energies can be several meV off.", "Spins are opposed in all of the Ni–Ni pairs at 3.09 Å and in all of the Cm–Ni pairs at 3.36 Å. The pairs that S bridges at over 140° are Cm–S–Ni at 5.23 Å (156°), all parallel; Cm–S–Cm at 5.52 Å (154°), all parallel; and Cm–S–Cm at 5.68 Å (149°), 1/3 opposed.", "This is the lowest state found from 32 collinear starts. The list's distances and energies, per Ni or Cm atom, are from rougher runs with fewer k-points, on the structure relaxed from parallel spins. With the two compared states relaxed and with the full k-points, this state lies 27 meV per Ni or Cm atom below parallel spins. The list leaves out further states, from −23 up.", "Without a U, the gap in r²SCAN of a compound with moments on an open d shell can be several times too narrow."]}}